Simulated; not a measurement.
{"material": "Fm-3m NdSe(100) on F-43m CdS(100)", "family": "metals on semiconductors and insulators", "design": {"substrate": "CdS F-43m", "film": "NdSe", "fit": 1}, "method": "One abrupt interface between two stoichiometric slabs in vacuum, at 0 K, with the film strained to the substrate. Indices are on the axes of each space group's standard setting. Each crystal was relaxed beforehand in r²SCAN+rVV10 in VASP. The learned potential PET-MAD ranked its faces and endings, and with D3 chose the arrangement, and but for magnetic metals and some other magnets set the film's thinning and inner displacements and each slab's far face, which DFT holds as they are. r²SCAN+rVV10 in our DFT code (PAW, 480 eV, dipole correction) relaxed up to 6 Å on each side of the interface, and the same atoms of each slab alone, for up to three pairs of endings. The values are those of the pair with the highest work of separation less the cost of its two cuts, which is the potential's less what the bare slabs gain in DFT. Band edges are those of the unstrained bulk crystals in HSE06, plus any spin–orbit shift from r²SCAN in VASP, lined up by the atoms' potentials in each slab's middle, and followed to the interface along any field there.", "check_against_measurements": {"summary": "The barriers were compared with published measurements on 249 pairs, whatever face was measured and with a pair's two barriers related by its measured gap, and were 0.45 eV off for electrons and 0.53 for holes (root mean square), with the largest misses on wide gaps. Their differences between two substrates under one metal beat predicting none, though for electrons only narrowly without the gaps of over 5 eV, but those between two metals on one substrate didn't: they were 0.44 eV off against 0.38, though 70% of those measured at 0.2 eV or more had the right sign. The works were compared with those of 62 pairs, mostly from liquid drops on ceramics or glass and then raised by 28% (the median by which the solid metals' calculated surface energies exceed their liquids' measured surface tensions), and were 0.76 J/m² too high on average, most of all on nitrides, SiC and diamond, and their differences were worse than predicting none (1.04 against 0.54 J/m²). The dipole is unchecked. Where two metals' barriers were calculated to differ by 0.65 eV or more, the measured difference was typically a third of that, so a ranking of metals is the calculation's, and may not hold in real contacts. The 25 electron barriers that were calculated at 0.6 eV or less, with 1.5 eV or more for holes, were 0.5 eV too low on average. About a fifth of the library was added after this comparison: most of its magnets, ordered alloys and semimetals, every crystal of over 24 atoms, and those with Pr, Nd or a noble gas. Eleven electron barriers with those metals, seven of them Cr's, were then 0.77 eV off, or 0.43 without Cr on BN, which was 2.2 eV too low. Three more were stopped unfinished.", "properties": {"electron barrier": {"bar": "missed, with an error in a change of substrate of 0.63 eV, against a bar of 0.40 and 1.31 for predicting no change", "least_change_taken_as_resolved": "0.65 eV"}, "hole barrier": {"bar": "missed, with an error in a change of substrate of 0.80 eV, against a bar of 0.40 and 1.71 for predicting no change", "least_change_taken_as_resolved": "0.8 eV"}}, "failed": {"a barrier's change between two metals on one substrate": "an error of 0.44 eV, against a bar of 0.40 and 0.38 for predicting no change", "work of separation": "an error in a change of 1.04 J/m², against a bar of 0.45 and 0.54 for predicting no change"}}, "warnings": ["The 4f electrons of Nd are held in the core, as for a trivalent atom, by pslibrary's PAW files with an added f projector that was set by agreement with VASP.", "Nothing tests how far the two crystals would react in time, or whether this interface could be grown. Other faces, endings or oxygen contents can give very different values."], "caution": "Some of these results are doubtful; see the notes after them.", "substrate": {"formula": "CdS", "space_group": "F-43m", "lattice_lengths_A": [5.862, 5.862, 5.862], "face": "(100)", "cells_in_the_ending": 2, "outer_planes_before_relaxing": "S, Cd₂ at 1.5 Å, S₂ at 2.9 Å", "on_the_relaxed_bare_face": "each element's outermost atom lies at a depth of 0.0 Å for S and 1.7 Å for Cd", "hse06_gap_eV": 2.11, "r2scan_rvv10_gap_without_spin_orbit_coupling_eV": 1.5, "spin_orbit_coupling_included": true, "bare_ionisation_energy_eV": 7.83, "bare_electron_affinity_eV": 5.72}, "film": {"formula": "NdSe", "space_group": "Fm-3m", "lattice_lengths_A": [5.956, 5.956, 5.956], "face": "(100)", "cells_in_the_ending": 1, "outer_planes_before_relaxing": "NdSe, NdSe at 3.0 Å", "on_the_relaxed_bare_face": "each element's outermost atom lies at a depth of 0.0 Å for Se and 0.4 Å for Nd", "note": "The lattice lengths are the unstrained crystal's, and the bare levels the strained film's.", "bare_work_function_eV": 2.62}, "fit": "2 cells of NdSe(100) on 2 of CdS(100), with [010] along [001], in 34.4 Å² and 48 atoms; the film is strained by −1.6% and −1.6% in the plane and +0.5% along its normal", "values": {"electron_barrier_eV": 0.6, "hole_barrier_eV": 1.51, "work_of_separation_J_per_m2": 1.44, "shortest_distance_across_A": 2.74, "interface_dipole_eV": -3.71}, "standard_errors": {}, "definitions": {"electron_barrier_eV": "The substrate's conduction edge less the Fermi level.", "hole_barrier_eV": "The Fermi level less the substrate's valence edge.", "work_of_separation_J_per_m2": "The energy to part the interface into two relaxed slabs, with the film still strained.", "shortest_distance_across_A": "The shortest distance between an atom of the substrate and one of the film.", "interface_dipole_eV": "How far joining raises the film's levels against the substrate's, from where a common vacuum level puts them."}, "search": ["the learned potential PET-MAD, with D3's dispersion, relaxed 32 placings of 2 pairs of endings, and has a work of separation of 1.45 J/m² for this one", "CdS(100) is made neutral by a partly filled outer plane, and ends, before relaxing and in 2 cells of its face, in S, Cd₂ at 1.5 Å, S₂ at 2.9 Å", "NdSe ends, before relaxing and in one cell of its face, in NdSe, NdSe at 3.0 Å", "the potential has no spin, and was given La in place of Nd"], "other_endings": ["in the same DFT with CdS ending in Cd, S₂ at 1.5 Å, Cd₂ at 2.9 Å, which ranks 0.10 J/m² behind: electron barrier −0.28 eV, hole barrier 2.39 eV, dipole −1.20 eV and work of separation 1.04 J/m², with a bare ionisation energy of 6.21 eV for CdS and Nd–S nearest across (its joined cell's furthest atom, of Cd, moved 0.92 Å; less sure, for charge in r²SCAN's own bands, a negative barrier and a rearranged bare slab)"], "bonding": "shortest distance across 2.74 Å (Nd–S, the film's atom first); contacts within 1.17 times their covalent radii and 0.7 Å of both atoms' shortest: Nd–S 5.8 per nm² at 2.74 Å", "structure": {"cell_A": [[4.145, 4.145, 0.0], [-4.145, 4.145, 0.0], [0.0, 0.0, 48.0]], "symbols": "S Cd Cd S S Cd Cd S S Cd Cd S S Cd Cd S S Cd Cd S S Cd Cd S S Cd Cd S S Cd Cd S Nd Se Nd Se Nd Se Nd Se Nd Se Nd Se Nd Se Nd Se", "substrate_atoms": 32, "positions_from_the_learned_potential_A": [[1.97, 4.14, 6.54], [2.1, 2.54, 8.3], [2.1, 5.75, 8.29], [0.01, 2.07, 9.7], [0.02, 6.22, 9.7], [-4.13, 4.14, 11.18], [-0.02, 4.15, 11.17], [2.07, 4.15, 12.63], [-2.07, 4.15, 12.63], [-2.07, 6.22, 14.09], [-2.07, 2.07, 14.09], [-0.0, 2.07, 15.56], [-0.0, 6.22, 15.56], [-4.15, 4.15, 17.02], [0.0, 4.15, 17.02], [2.07, 4.15, 18.49], [-2.07, 4.15, 18.49], [2.07, 2.07, 19.96], [-2.07, 2.07, 19.96], [-0.0, 2.07, 21.42], [-0.0, 6.22, 21.42], [-4.15, 4.15, 22.89], [0.0, 4.15, 22.89], [2.07, 4.15, 24.35], [-2.07, 4.15, 24.35], [-2.07, 6.17, 25.81], [-2.07, 2.11, 25.8], [0.0, 2.06, 27.27], [0.0, 6.23, 27.27], [3.47, 4.15, 28.67], [0.59, 4.15, 28.66], [-2.06, 4.16, 29.54], [0.02, 4.16, 41.12], [-2.05, 6.23, 41.46], [-2.05, 6.22, 38.24], [0.03, 4.15, 38.2], [0.03, 4.15, 35.2], [-2.05, 6.21, 35.06], [-2.05, 6.18, 31.4], [0.09, 4.16, 32.24], [-4.12, 4.16, 41.12], [-2.05, 2.08, 41.46], [-2.05, 2.08, 38.24], [-4.12, 4.15, 38.2], [-4.13, 4.15, 35.2], [-2.05, 2.09, 35.06], [-2.05, 2.13, 31.38], [4.1, 4.15, 32.23]], "relaxed_positions_A": [[1.97, 4.14, 6.54], [2.1, 2.54, 8.3], [2.1, 5.75, 8.29], [0.01, 2.07, 9.7], [0.02, 6.22, 9.7], [-4.13, 4.14, 11.18], [-0.02, 4.15, 11.17], [2.07, 4.15, 12.63], [-2.07, 4.15, 12.63], [-2.07, 6.22, 14.09], [-2.07, 2.07, 14.09], [0.0, 2.07, 15.56], [0.0, 6.22, 15.56], [-4.15, 4.15, 17.02], [0.0, 4.15, 17.02], [2.07, 4.15, 18.49], [-2.07, 4.15, 18.49], [2.07, 2.07, 19.96], [-2.07, 2.07, 19.96], [0.0, 2.07, 21.42], [0.0, 6.22, 21.42], [-4.15, 4.15, 22.89], [0.0, 4.15, 22.89], [2.07, 4.15, 24.35], [-2.07, 4.15, 24.35], [-2.07, 6.18, 25.82], [-2.07, 2.11, 25.82], [-0.0, 2.07, 27.28], [0.0, 6.23, 27.28], [3.53, 4.15, 28.69], [0.58, 4.15, 28.68], [-2.07, 4.15, 29.55], [0.01, 4.16, 40.96], [-2.06, 6.23, 41.3], [-2.06, 6.22, 38.08], [0.02, 4.15, 38.04], [0.04, 4.15, 35.14], [-2.06, 6.2, 34.94], [-2.06, 6.13, 31.45], [0.1, 4.15, 32.21], [-4.13, 4.16, 40.96], [-2.06, 2.08, 41.3], [-2.06, 2.08, 38.08], [-4.13, 4.15, 38.04], [-4.15, 4.15, 35.14], [-2.06, 2.1, 34.94], [-2.06, 2.17, 31.45], [4.07, 4.15, 32.21]], "largest_force_eV_per_A": 0.028}, "notes_on_the_results": {"known_limit": "Against measurements of liquid metals on crystals with a gap, this method's works of separation did worse than predicting no change. They are those of ideal, clean faces, and can be many times the measured ones, above all on diamond, SiC and nitrides. Our DFT code often warns that a k-mesh, which is shifted off Γ, lacks the crystal's symmetry. For 107 bulk crystals with that warning, the HSE06 gaps were within 0.1 eV of VASP's. Its effect on the slabs is untested. ", "warnings": ["CdS's bare levels, and so the dipole, are those of its partly filled plane, and may be far from a real surface's. So may the line-up, where the crystals hardly bond."]}, "run_times": ["structure search with the learned potential PET-MAD and D3 (48 atoms): 110 s on 16 vCPUs (AMD EPYC).", "r²SCAN+rVV10 potentials and edges of a bulk crystal in our DFT code (2 atoms): 13 s on 16 vCPUs (Intel Xeon).", "HSE06 band edges of a bulk crystal in our DFT code (2 atoms): 7 s on 16 vCPUs (Intel Xeon).", "r²SCAN+rVV10 relaxation of a slab in our DFT code, 5 runs (16 to 48 atoms): 46 to 195 s each on 16 vCPUs (AMD EPYC).", "r²SCAN+rVV10 single point of a slab in our DFT code, 5 runs (16 to 48 atoms): 22 to 162 s each on 16 vCPUs (AMD EPYC)."]}